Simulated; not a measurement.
{"formula": "Sr3MgGe2O8", "space_group": "C2/c", "property": "dielectric response", "method": {"name": "r²SCAN perturbation theory, at 0 K", "program": "dft", "known_error": "In our tests against measurements, in r²SCAN, electronic permittivities of main-group and closed-shell compounds were typically 4% too high (65 crystals), and static ones under 20 were 4% off (85, mostly measured at room temperature)."}, "notes": ["The indices and the reflectance, at normal incidence, hold well below the gap and above the vibrations, and the polarisability is by Clausius and Mossotti's relation. A single permittivity is a mean over directions, and the single index and the reflectance follow from the mean electronic permittivity. The principal indices are listed lowest first, and the birefringence is their spread.", "Tensors have x along a and y in the plane of a and b, and a Born tensor is that of the atom at its site's listed position, with a row for each direction of the field. An element's sites are numbered in the structure's order.", "The listed frequencies are harmonic, at Γ and transverse, with each degenerate set given once. Stability away from Γ wasn't calculated.", "The remaining notes are on the crystal's structure and ground state.", "The gap in r²SCAN is typically 20 to 30% too narrow, by our tests."], "structure": {"cell": {"a": 9.614, "b": 5.608, "c": 14.072, "beta": 90.97}, "sites": [["Sr", "4e", 0, 0.0624, 0.25], ["Sr", "8f", 0.1732, 0.4804, 0.5846], ["Mg", "4a", 0, 0, 0], ["Ge", "8f", 0.1592, 0.4819, 0.8616], ["O", "8f", 0.0609, 0.2234, 0.8812], ["O", "8f", 0.0748, 0.2878, 0.4259], ["O", "8f", 0.1784, 0.4051, 0.2484], ["O", "8f", 0.1826, 0.0507, 0.075]], "relaxed_in": "r²SCAN", "starting_structure": "a guess, made by putting other elements into another crystal's structure, and relaxing or resizing it with learned potentials"}, "values": {"static_permittivity": 15.5, "electronic_permittivity": 3.23, "ionic_permittivity": 12.3, "refractive_index": 1.8, "principal_refractive_indices": [1.782, 1.798, 1.815], "birefringence": 0.033, "reflectance_below_the_gap": 0.081, "electronic_polarisability_Å3_per_formula_unit": 19.3, "static_permittivity_tensor": [[18.5, 0, -1.4], [0, 14.7, 0], [-1.4, 0, 13.3]], "electronic_permittivity_tensor": [[3.18, 0, 0], [0, 3.23, 0], [0, 0, 3.29]], "born_charges_e": [{"site": "Sr1", "mean": 2.5, "tensor": [[2.44, 0, 0.14], [0, 2.64, 0], [0.1, 0, 2.42]]}, {"site": "Sr2", "mean": 2.5, "tensor": [[2.39, 0.02, -0.03], [0, 2.41, 0.06], [-0.02, 0.19, 2.72]]}, {"site": "Mg", "mean": 2.33, "tensor": [[2.35, 0.04, -0.04], [-0.03, 2.35, -0.08], [0.09, 0.13, 2.29]]}, {"site": "Ge", "mean": 2.96, "tensor": [[2.83, -0.11, 0], [-0.1, 2.95, -0.06], [-0.02, -0.03, 3.09]]}, {"site": "O1", "mean": -1.95, "tensor": [[-1.88, -0.3, 0.08], [-0.3, -2.27, 0.04], [0.07, -0.01, -1.69]]}, {"site": "O2", "mean": -2.02, "tensor": [[-1.91, -0.24, 0.17], [-0.24, -2.15, 0.27], [0.13, 0.28, -2.01]]}, {"site": "O3", "mean": -1.92, "tensor": [[-1.55, -0.11, 0.11], [-0.15, -1.65, -0.21], [0.06, -0.18, -2.55]]}, {"site": "O4", "mean": -1.99, "tensor": [[-2.27, 0.09, -0.37], [0.08, -1.79, 0], [-0.31, -0.04, -1.91]]}], "infrared_active_frequencies_cm-1": [55, 61, 76, 102, 115, 120, 133, 137, 139, 145, 157, 161, 166, 171, 195, 198, 214, 244, 278, 279, 303, 309, 326, 334, 340, 348, 354, 355, 358, 358, 372, 384, 399, 479, 713, 717, 730, 732, 785, 793, 813, 816], "permittivity_that_each_adds": [0.0, 0.38, 1.87, 1.79, 2.27, 0.59, 0.0, 0.0, 0.33, 0.0, 0.04, 0.42, 0.16, 0.39, 0.71, 0.03, 0.07, 0.07, 0.35, 0.18, 0.03, 0.39, 0.27, 0.0, 0.44, 0.07, 0.46, 0.11, 0.06, 0.0, 0.22, 0.03, 0.02, 0.0, 0.04, 0.11, 0.14, 0.03, 0.11, 0.02, 0.0, 0.03], "other_optical_frequencies_cm-1": [70, 71, 86, 86, 93, 100, 111, 114, 127, 128, 132, 139, 146, 155, 161, 179, 190, 202, 211, 235, 244, 310, 319, 339, 349, 363, 369, 379, 394, 431, 442, 690, 692, 719, 719, 790, 808, 813, 857], "highest_polar_longitudinal_frequency_cm-1": 858}, "ground_state": {"method": "r²SCAN", "program": "dft", "energy_above_hull_meV_per_atom": 1, "magnetic_order": "none"}, "notes_on_the_results": {"notes": ["Of the 12.3 that the ions add to the mean permittivity, 2.27 comes from the vibration at 115 cm⁻¹ (kinetic energy 44% Sr, 44% O and 12% Ge), 1.87 from that at 76 cm⁻¹ (74% Sr and 18% O) and 1.79 from that at 102 cm⁻¹ (62% Sr and 29% O). The lowest vibration that adds 0.1 or more is at 61 cm⁻¹ (60% Sr, 17% Ge and 16% O), and adds 0.38. The polar vibrations' mean frequency, weighted by what each adds and taken over inverse squares, is 116 cm⁻¹.", "The lowest optical vibration's kinetic energy is 49% Sr, 23% Ge and 22% O, and the highest one's 82% O and 18% Ge.", "The structure's symmetry forbids piezoelectricity."]}, "run_times": {"this_property": ["r²SCAN DFPT Γ-point phonons, permittivity and Born charges with their ground state (28 atoms, 32 k-points, further k-points of its own for the field's response): 1.9 min on 16 vCPUs (Intel Xeon)."]}}